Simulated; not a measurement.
{"formula": "Ra2AcSbO6", "space_group": "R-3", "property": "effective masses", "method": {"name": "r²SCAN without spin–orbit coupling or phonons, as the bare bands' conductivity masses, averaged over each edge's carriers at 300 K", "program": "The DFT code and BoltzTraP2 26.3.1"}, "notes": ["A carrier's mass is the harmonic mean over directions.", "The distance to the next band is the least at one k-point, among the states within 0.1 eV of the edge.", "Spin–orbit coupling on its heavy atoms can change the masses markedly.", "Coordinates of k are in the reciprocal axes of the conventional cell.", "The remaining notes are on the crystal's structure and ground state.", "Nearly all the compounds of Ra from which the hull is built are copies of like elements' compounds, so a missing competing phase is likelier than usual.", "The gap in r²SCAN is typically 20 to 30% too narrow, by our tests.", "With spin–orbit coupling a gap in r²SCAN is usually too narrow, so it needn't be nearer the real one than the gap without."], "caution": "Some of these results are doubtful; see the notes after them.", "values": {"electron_mass_mₑ": 0.33, "electron_density_of_states_mass_mₑ": 0.32, "effective_density_of_conduction_states_at_300_K_per_cm3": 4.6e+18, "conduction_bottom_at": "Γ", "distance_to_the_next_conduction_band_eV": 1.22, "hole_mass_mₑ": 5.5, "hole_masses_by_direction_mₑ": {"in the ab plane": 5.6, "along c": 5.4}, "hole_density_of_states_mass_mₑ": 20, "effective_density_of_valence_states_at_300_K_per_cm3": 2.3e+21, "valence_top_at": "near k = (0.71, −0.33, 0.05)", "distance_to_the_next_valence_band_eV": 0.0}, "structure": {"cell": {"a": 6.276, "c": 15.237}, "sites": [["Ra", "6c", 0, 0, 0.2512], ["Ac", "3a", 0, 0, 0], ["Sb", "3b", 0, 0, 0.5], ["O", "18f", 0.0347, 0.4816, 0.2425]], "relaxed_in": "r²SCAN", "starting_structure": "a guess, made by putting other elements into another crystal's structure, with its cell estimated from like compounds, by learned potentials and a fit to DFT's volumes"}, "ground_state": {"method": "r²SCAN", "program": "dft", "energy_above_hull_meV_per_atom": 0, "magnetic_order": "none"}, "notes_on_the_results": {"on_the_method": {"known_error": "We have no test on bands as narrow as its holes', whose masses depend strongly on the functional, and whose real carriers often hop as small polarons, while in our tests the electrons' masses of 12 semiconductors were 8% off HSE06's."}}, "run_times": {"this_property": ["r²SCAN single point with band energies, 3 runs (10 atoms, 4×4×4 k-mesh): from 12 s (bands at 1 k-point) to 28 s (bands at 60 k-points) on 4 vCPUs (Intel Xeon), summing to 65 s.", "r²SCAN single point with band energies, 4 runs (10 atoms, 4×4×4 k-mesh): from 11 s (bands at 320 k-points) to 30 s (bands at 298 k-points) on 16 vCPUs, summing to 89 s.", "BoltzTraP2, band interpolation and Boltzmann transport (10 atoms, 5 bands, 658 irreducible k-points): 40 s on 4 vCPUs (AMD EPYC).", "Together these used 31 vCPU-minutes."]}}